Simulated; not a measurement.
{"material": "Pnnm InS(010) on I-42d AgInSe₂(110)", "family": "junctions of semiconductors and insulators", "design": {"substrate": "AgInSe2", "film": "InS", "fit": 1}, "method": "One abrupt interface between two stoichiometric slabs in vacuum, at 0 K, with the film strained to the substrate. Indices are on the axes of each space group's standard setting. Each crystal was relaxed beforehand in r²SCAN+rVV10 in VASP. The learned potential PET-MAD ranked its faces and endings, and with D3 chose the arrangement, and but for magnetic metals and some other magnets set the film's thinning and inner displacements and each slab's far face, which DFT holds as they are. r²SCAN+rVV10 in our DFT code (PAW, 480 eV, dipole correction) relaxed up to 6 Å on each side of the interface, and the same atoms of each slab alone, for up to three pairs of endings. The values are those of the pair with the highest work of separation less the cost of its two cuts, which is the potential's less what the bare slabs gain in DFT. Band edges are those of the unstrained bulk crystals in HSE06, plus any spin–orbit shift from r²SCAN in VASP, lined up by the atoms' potentials in each slab's middle, and followed to the interface along any field there.", "check_against_measurements": {"summary": "The valence offsets were compared with published measurements on 103 pairs, whatever face was measured, and the conduction offsets on 40, many of them derived from measured gaps. They were 0.91 and 0.93 eV off (root mean square). Half of the valence offsets were within 0.38 eV, but 19 missed by over 1 eV, and the worst by 3.9 eV. Sorted afterwards, those with a face that is said to be made neutral by a partly filled plane, or with a warning of a field, did no better than predicting no change, and those with a gap of over 6 eV were about 1.2 eV off. The work and the dipole are unchecked. About a fifth of the library was added after this comparison: most of its magnets, ordered alloys and semimetals, every crystal of over 24 atoms, and those with Pr, Nd or a noble gas.", "properties": {"valence offset": {"bar": "missed, with a mean error in a change of 0.92 eV, against a bar of 0.35 and 1.76 for predicting no change", "least_change_taken_as_resolved": "0.95 eV"}, "conduction offset": {"bar": "missed, with a mean error in a change of 0.70 eV, against a bar of 0.35 and 1.42 for predicting no change", "least_change_taken_as_resolved": "0.95 eV"}}}, "known_limit": "Our DFT code often warns that a k-mesh, which is shifted off Γ, lacks the crystal's symmetry. For 107 bulk crystals with that warning, the HSE06 gaps were within 0.1 eV of VASP's. Its effect on the slabs is untested.", "warnings": ["Nothing tests how far the two crystals would react in time, or whether this interface could be grown. Other faces, endings or oxygen contents can give very different values."], "substrate": {"formula": "AgInSe2", "space_group": "I-42d", "lattice_lengths_A": [6.128, 6.128, 11.779], "face": "(110)", "cells_in_the_ending": 1, "outer_planes_before_relaxing": "AgInSe₂, AgInSe₂ at 2.2 Å", "on_the_relaxed_bare_face": "each element's outermost atom lies at a depth of 0.0 Å for Se, 1.1 Å for In and 1.2 Å for Ag", "hse06_gap_eV": 0.88, "r2scan_rvv10_gap_without_spin_orbit_coupling_eV": 0.36, "spin_orbit_coupling_included": true, "bare_ionisation_energy_eV": 5.91, "bare_electron_affinity_eV": 5.03}, "film": {"formula": "InS", "space_group": "Pnnm", "lattice_lengths_A": [4.488, 10.7, 3.954], "face": "(010)", "cells_in_the_ending": 1, "outer_planes_before_relaxing": "S, In at 0.4 Å, In at 2.9 Å", "on_the_relaxed_bare_face": "each element's outermost atom lies at a depth of 0.0 Å for S and 0.9 Å for In", "note": "The lattice lengths are the unstrained crystal's, and the bare levels the strained film's.", "hse06_gap_eV": 1.89, "r2scan_rvv10_gap_without_spin_orbit_coupling_eV": 1.48, "spin_orbit_coupling_included": true, "bare_ionisation_energy_eV": 6.82, "bare_electron_affinity_eV": 4.93}, "fit": "6 cells of InS(010) on 2 of AgInSe₂(110), with [100] along [1-10], in 102.1 Å² and 208 atoms; the film is strained by −0.7% and −3.4% in the plane and +1.5% along its normal", "values": {"valence_offset_eV": -0.13, "conduction_offset_eV": 0.87, "work_of_separation_J_per_m2": 0.64, "shortest_distance_across_A": 2.47, "interface_dipole_eV": 0.77, "alignment": "between types I and II, as the two valence edges are nearly level"}, "standard_errors": {}, "definitions": {"valence_offset_eV": "The film's valence edge less the substrate's.", "conduction_offset_eV": "The film's conduction edge less the substrate's.", "work_of_separation_J_per_m2": "The energy to part the interface into two relaxed slabs, with the film still strained.", "shortest_distance_across_A": "The shortest distance between an atom of the substrate and one of the film.", "interface_dipole_eV": "How far joining raises the film's levels against the substrate's, from where a common vacuum level puts them."}, "search": ["the learned potential PET-MAD, with D3's dispersion, relaxed 32 placings, and has a work of separation of 0.62 J/m² for this one", "AgInSe₂ ends, before relaxing and in one cell of its face, in AgInSe₂, AgInSe₂ at 2.2 Å", "InS ends, before relaxing and in one cell of its face, in S, In at 0.4 Å, In at 2.9 Å"], "other_endings": [], "bonding": "shortest distance across 2.47 Å (S–Ag, the film's atom first); contacts within 1.17 times their covalent radii and 0.7 Å of both atoms' shortest: S–Ag 2.0 per nm² at 2.47–2.54 Å, S–In 2.0 per nm² at 2.48–2.52 Å, In–Se 3.9 per nm² at 2.69–2.88 Å", "structure": {"cell_A": [[5.136, 6.981, 0.0], [-9.488, 6.981, 0.0], [0.0, 0.0, 64.0]], "symbols": "Se Ag In Se Se Ag In Se Se Ag In Se Se Ag In Se Se Ag In Se Se Ag In Se Se Ag In Se Se Ag In Se Se Ag In Se Se Ag In Se Se Ag In Se Se Ag In Se Se Ag In Se Se Ag In Se Se Ag In Se Se Ag In Se Se Ag In Se Se Ag In Se Se Ag In Se Se Ag In Se Se Ag In Se Se Ag In Se S In In S S In In S S In In S S In In S S In In S S In In S S In In S S In In S S In In S S In In S S In In S S In In S S In In S S In In S S In In S S In In S S In In S S In In S S In In S S In In S S In In S S In In S S In In S S In In S S In In S S In In S S In In S S In In S S In In S S In In S", "substrate_atoms": 88, "positions_from_the_learned_potential_A": [[2.7, 6.18, 7.05], [2.33, 3.94, 8.22], [-2.65, 7.22, 8.18], [0.02, 2.69, 7.6], [-0.86, 6.19, 9.72], [-5.49, 6.79, 9.43], [-3.28, 10.59, 9.73], [-5.66, 9.51, 9.8], [0.09, 2.65, 11.85], [-2.19, 6.99, 11.88], [-6.93, 10.44, 11.87], [2.64, 6.07, 11.87], [-5.75, 9.58, 14.01], [-3.26, 10.47, 14.04], [-5.83, 6.98, 14.04], [-0.98, 6.13, 14.06], [2.68, 6.13, 16.18], [2.57, 3.49, 16.2], [-2.18, 6.98, 16.2], [0.08, 2.6, 16.23], [-1.0, 6.09, 18.35], [-5.83, 6.98, 18.37], [-3.26, 10.47, 18.37], [-5.72, 9.62, 18.39], [0.11, 2.64, 20.51], [-2.18, 6.98, 20.54], [2.57, 3.49, 20.54], [2.65, 6.09, 20.56], [-5.75, 9.58, 22.68], [-3.26, 10.47, 22.7], [-5.83, 6.98, 22.7], [-0.98, 6.13, 22.73], [2.83, 5.88, 24.67], [-6.67, 10.17, 25.11], [-2.29, 7.08, 24.77], [0.26, 2.5, 24.79], [-0.82, 6.12, 26.65], [-5.89, 6.99, 27.4], [-3.25, 10.47, 27.36], [-5.75, 9.67, 27.49], [-0.15, 2.87, 29.0], [4.66, 7.03, 28.98], [2.17, 4.11, 29.02], [2.02, 6.66, 29.09], [-4.61, 6.18, 7.05], [-4.99, 3.94, 8.22], [4.67, 7.22, 8.18], [-2.16, 9.67, 7.6], [-8.17, 6.19, 9.72], [1.83, 6.79, 9.43], [-1.11, 3.61, 9.73], [1.66, 9.51, 9.8], [-2.08, 9.63, 11.85], [5.12, 6.99, 11.88], [0.38, 10.44, 11.87], [-4.67, 6.07, 11.87], [1.56, 9.58, 14.01], [-1.09, 3.49, 14.04], [1.48, 6.98, 14.04], [-8.29, 6.13, 14.06], [-4.63, 6.13, 16.18], [0.39, 10.47, 16.2], [5.14, 6.98, 16.2], [-2.09, 9.58, 16.23], [-3.18, 13.07, 18.35], [1.48, 6.98, 18.37], [-1.09, 3.49, 18.37], [-3.54, 2.64, 18.39], [-2.06, 9.62, 20.51], [-0.0, 0.0, 20.54], [0.39, 10.47, 20.54], [-4.66, 6.09, 20.56], [1.56, 9.58, 22.68], [-1.09, 3.49, 22.7], [1.48, 6.98, 22.7], [-8.29, 6.13, 22.73], [-4.77, 6.3, 24.97], [0.04, 10.7, 24.52], [-4.29, 13.88, 24.92], [-2.3, 9.67, 25.03], [-3.22, 13.09, 27.2], [1.61, 7.17, 26.49], [-1.11, 3.57, 26.69], [-3.54, 2.76, 26.54], [-1.62, 9.26, 29.03], [-1.72, 6.42, 29.02], [-4.42, 3.41, 28.85], [-4.31, 5.94, 29.19], [4.26, 7.2, 56.95], [2.02, 7.45, 56.01], [-1.29, 2.95, 53.53], [4.47, 7.47, 53.19], [1.6, 6.89, 51.07], [4.14, 7.03, 50.7], [-0.36, 0.84, 48.11], [-0.98, 3.31, 47.74], [4.45, 7.38, 45.64], [1.91, 7.24, 45.27], [-1.29, 2.96, 42.68], [4.47, 7.47, 42.32], [1.6, 6.89, 40.21], [4.14, 7.03, 39.84], [-0.36, 0.84, 37.25], [-0.98, 3.31, 36.88], [4.44, 7.43, 34.8], [1.89, 7.23, 34.36], [-1.19, 2.94, 31.66], [-0.58, 0.45, 31.49], [1.7, 3.71, 56.95], [-0.55, 3.96, 56.01], [1.28, 6.44, 53.53], [1.9, 3.98, 53.19], [-0.97, 3.4, 51.07], [1.58, 3.54, 50.7], [2.21, 4.33, 48.11], [1.59, 6.8, 47.74], [1.88, 3.89, 45.64], [-0.66, 3.75, 45.27], [1.28, 6.45, 42.68], [1.9, 3.98, 42.32], [-0.97, 3.4, 40.21], [1.58, 3.54, 39.84], [2.21, 4.33, 37.25], [1.59, 6.8, 36.88], [1.87, 3.93, 34.77], [-0.69, 3.74, 34.35], [1.43, 6.39, 31.71], [2.27, 3.89, 31.5], [-2.06, 11.85, 56.95], [-4.31, 12.11, 56.01], [-7.62, 7.61, 53.53], [-1.86, 12.13, 53.19], [-4.72, 11.54, 51.07], [-2.18, 11.68, 50.7], [-6.69, 5.5, 48.11], [-7.31, 7.96, 47.74], [-1.88, 12.03, 45.64], [-4.42, 11.9, 45.27], [-7.62, 7.61, 42.68], [-1.86, 12.13, 42.32], [-4.72, 11.54, 40.21], [-2.18, 11.68, 39.84], [-6.69, 5.5, 37.25], [-7.31, 7.96, 36.88], [-1.85, 12.02, 34.79], [-4.39, 11.98, 34.5], [-7.72, 7.29, 32.19], [-2.08, 12.09, 31.23], [-4.63, 8.36, 56.95], [-6.88, 8.62, 56.01], [-5.05, 11.1, 53.53], [-4.42, 8.63, 53.19], [-7.29, 8.05, 51.07], [-4.75, 8.19, 50.7], [-4.12, 8.99, 48.11], [-4.74, 11.45, 47.74], [-4.45, 8.54, 45.64], [-6.99, 8.41, 45.27], [-5.05, 11.1, 42.68], [-4.43, 8.64, 42.32], [-7.29, 8.05, 40.21], [-4.75, 8.19, 39.84], [-4.12, 8.99, 37.25], [-4.74, 11.45, 36.88], [-4.39, 8.52, 34.78], [-6.9, 8.5, 34.47], [-4.73, 10.83, 32.09], [-4.39, 8.61, 31.19], [1.1, 9.52, 56.95], [-1.15, 9.78, 56.01], [-4.46, 5.28, 53.53], [1.31, 9.8, 53.19], [-1.56, 9.21, 51.07], [0.98, 9.36, 50.7], [-3.52, 3.17, 48.11], [-4.14, 5.64, 47.74], [1.28, 9.71, 45.64], [-1.26, 9.57, 45.27], [-4.45, 5.29, 42.68], [1.3, 9.8, 42.32], [-1.56, 9.21, 40.21], [0.98, 9.36, 39.84], [-3.52, 3.17, 37.25], [-4.14, 5.64, 36.88], [1.28, 9.71, 34.75], [-1.27, 9.53, 34.35], [-4.69, 5.3, 31.75], [-3.71, 2.85, 31.2], [-1.47, 6.03, 56.95], [-3.71, 6.29, 56.01], [-1.89, 8.77, 53.53], [-1.26, 6.31, 53.19], [-4.13, 5.72, 51.07], [-1.59, 5.87, 50.7], [-0.96, 6.66, 48.11], [-1.58, 9.13, 47.74], [-1.28, 6.22, 45.64], [-3.83, 6.08, 45.27], [-1.89, 8.78, 42.68], [-1.27, 6.31, 42.32], [-4.13, 5.72, 40.21], [-1.59, 5.87, 39.84], [-0.96, 6.66, 37.25], [-1.58, 9.13, 36.88], [-1.31, 6.2, 34.77], [-3.86, 6.01, 34.37], [-1.95, 8.61, 31.75], [-1.09, 6.23, 31.4]], "relaxed_positions_A": [[2.7, 6.18, 7.05], [2.33, 3.94, 8.22], [-2.65, 7.22, 8.18], [0.02, 2.69, 7.6], [-0.86, 6.19, 9.72], [-5.49, 6.79, 9.43], [-3.28, 10.59, 9.73], [-5.66, 9.51, 9.8], [0.09, 2.65, 11.85], [-2.19, 6.99, 11.88], [-6.93, 10.44, 11.87], [2.64, 6.07, 11.87], [-5.75, 9.58, 14.01], [-3.26, 10.47, 14.04], [-5.83, 6.98, 14.04], [-0.98, 6.13, 14.06], [2.68, 6.13, 16.18], [2.57, 3.49, 16.2], [-2.18, 6.98, 16.2], [0.08, 2.6, 16.23], [-1.0, 6.09, 18.35], [-5.83, 6.98, 18.37], [-3.26, 10.47, 18.37], [-5.72, 9.62, 18.39], [0.11, 2.64, 20.51], [-2.18, 6.98, 20.54], [2.57, 3.49, 20.54], [2.65, 6.09, 20.56], [-5.75, 9.58, 22.68], [-3.26, 10.47, 22.7], [-5.83, 6.98, 22.7], [-0.98, 6.13, 22.73], [2.83, 5.88, 24.66], [-6.69, 10.19, 25.11], [-2.3, 7.07, 24.79], [0.25, 2.5, 24.78], [-0.8, 6.12, 26.64], [-5.89, 7.01, 27.42], [-3.25, 10.46, 27.38], [-5.75, 9.68, 27.47], [-0.15, 2.84, 29.0], [4.66, 7.04, 28.97], [2.17, 4.09, 29.04], [2.02, 6.66, 29.09], [-4.61, 6.18, 7.05], [-4.99, 3.94, 8.22], [4.67, 7.22, 8.18], [-2.16, 9.67, 7.6], [-8.17, 6.19, 9.72], [1.83, 6.79, 9.43], [-1.11, 3.61, 9.73], [1.66, 9.51, 9.8], [-2.08, 9.63, 11.85], [5.12, 6.99, 11.88], [0.38, 10.44, 11.87], [-4.67, 6.07, 11.87], [1.56, 9.58, 14.01], [-1.09, 3.49, 14.04], [1.48, 6.98, 14.04], [-8.29, 6.13, 14.06], [-4.63, 6.13, 16.18], [0.39, 10.47, 16.2], [5.14, 6.98, 16.2], [-2.09, 9.58, 16.23], [-3.18, 13.07, 18.35], [1.48, 6.98, 18.37], [-1.09, 3.49, 18.37], [-3.54, 2.64, 18.39], [-2.06, 9.62, 20.51], [0.0, 0.0, 20.54], [0.39, 10.47, 20.54], [-4.66, 6.09, 20.56], [1.56, 9.58, 22.68], [-1.09, 3.49, 22.7], [1.48, 6.98, 22.7], [-8.29, 6.13, 22.73], [-4.78, 6.29, 24.97], [0.04, 10.7, 24.54], [-4.29, 13.88, 24.93], [-2.31, 9.66, 25.03], [-3.22, 13.08, 27.2], [1.63, 7.18, 26.49], [-1.11, 3.57, 26.7], [-3.53, 2.77, 26.54], [-1.62, 9.24, 29.03], [-1.71, 6.43, 29.0], [-4.43, 3.41, 28.85], [-4.3, 5.95, 29.18], [4.28, 7.21, 56.96], [2.03, 7.46, 56.01], [-1.28, 2.96, 53.53], [4.48, 7.48, 53.19], [1.62, 6.9, 51.07], [4.16, 7.04, 50.71], [-0.35, 0.85, 48.11], [-0.97, 3.32, 47.74], [4.46, 7.39, 45.64], [1.92, 7.25, 45.28], [-1.28, 2.97, 42.68], [4.48, 7.48, 42.32], [1.62, 6.9, 40.21], [4.16, 7.04, 39.85], [-0.35, 0.85, 37.25], [-0.97, 3.32, 36.88], [4.45, 7.44, 34.8], [1.9, 7.23, 34.38], [-1.19, 2.92, 31.69], [-0.6, 0.43, 31.48], [1.71, 3.72, 56.96], [-0.54, 3.97, 56.01], [1.29, 6.45, 53.53], [1.92, 3.99, 53.19], [-0.95, 3.41, 51.07], [1.59, 3.55, 50.71], [2.22, 4.34, 48.11], [1.6, 6.81, 47.74], [1.89, 3.9, 45.64], [-0.65, 3.76, 45.28], [1.29, 6.46, 42.68], [1.91, 3.99, 42.32], [-0.95, 3.41, 40.21], [1.59, 3.55, 39.85], [2.22, 4.34, 37.25], [1.6, 6.81, 36.88], [1.89, 3.94, 34.78], [-0.67, 3.74, 34.37], [1.44, 6.38, 31.73], [2.3, 3.9, 31.51], [-2.05, 11.86, 56.96], [-4.29, 12.12, 56.01], [-7.6, 7.62, 53.53], [-1.84, 12.14, 53.19], [-4.71, 11.55, 51.07], [-2.17, 11.69, 50.71], [-6.67, 5.51, 48.11], [-7.29, 7.97, 47.74], [-1.86, 12.05, 45.64], [-4.4, 11.91, 45.28], [-7.6, 7.63, 42.68], [-1.85, 12.14, 42.32], [-4.71, 11.55, 40.21], [-2.17, 11.69, 39.85], [-6.67, 5.51, 37.25], [-7.29, 7.97, 36.88], [-1.83, 12.03, 34.79], [-4.39, 12.0, 34.51], [-7.75, 7.27, 32.23], [-2.1, 12.1, 31.2], [-4.61, 8.37, 56.96], [-6.86, 8.63, 56.01], [-5.04, 11.11, 53.53], [-4.41, 8.65, 53.19], [-7.28, 8.06, 51.07], [-4.73, 8.2, 50.71], [-4.1, 9.0, 48.11], [-4.72, 11.46, 47.74], [-4.43, 8.56, 45.64], [-6.97, 8.42, 45.28], [-5.03, 11.12, 42.68], [-4.41, 8.65, 42.32], [-7.28, 8.06, 40.21], [-4.73, 8.2, 39.85], [-4.1, 9.0, 37.25], [-4.72, 11.46, 36.88], [-4.37, 8.53, 34.78], [-6.88, 8.51, 34.48], [-4.69, 10.83, 32.1], [-4.38, 8.62, 31.19], [1.12, 9.53, 56.96], [-1.13, 9.79, 56.01], [-4.44, 5.29, 53.53], [1.32, 9.81, 53.19], [-1.55, 9.23, 51.07], [1.0, 9.37, 50.71], [-3.51, 3.18, 48.11], [-4.13, 5.65, 47.74], [1.3, 9.72, 45.64], [-1.24, 9.58, 45.28], [-4.44, 5.3, 42.68], [1.32, 9.81, 42.32], [-1.55, 9.23, 40.21], [1.0, 9.37, 39.85], [-3.51, 3.18, 37.25], [-4.13, 5.65, 36.88], [1.3, 9.72, 34.75], [-1.26, 9.54, 34.37], [-4.7, 5.28, 31.76], [-3.72, 2.84, 31.2], [-1.45, 6.04, 56.96], [-3.7, 6.3, 56.01], [-1.87, 8.78, 53.53], [-1.25, 6.32, 53.19], [-4.11, 5.74, 51.07], [-1.57, 5.88, 50.71], [-0.94, 6.67, 48.11], [-1.56, 9.14, 47.74], [-1.27, 6.23, 45.64], [-3.81, 6.09, 45.28], [-1.87, 8.79, 42.68], [-1.25, 6.32, 42.32], [-4.11, 5.74, 40.21], [-1.57, 5.88, 39.85], [-0.94, 6.67, 37.25], [-1.56, 9.14, 36.88], [-1.31, 6.2, 34.77], [-3.86, 6.01, 34.37], [-1.95, 8.56, 31.79], [-1.08, 6.2, 31.38]], "largest_force_eV_per_A": 0.043}, "run_times": ["structure search with the learned potential PET-MAD and D3 (208 atoms): 311 s on 16 vCPUs (Intel Xeon).", "r²SCAN+rVV10 potentials and edges of a bulk crystal in our DFT code, 2 runs (8 atoms): 7 to 10 s each on 16 vCPUs (AMD EPYC, Intel Xeon).", "HSE06 band edges of a bulk crystal in our DFT code, 2 runs (8 atoms): 8 to 14 s each on 16 vCPUs (AMD EPYC).", "r²SCAN+rVV10 relaxation of a slab in our DFT code, 3 runs (88 to 208 atoms): 141 to 568 s each on 16 vCPUs (Intel Xeon).", "r²SCAN+rVV10 single point of a slab in our DFT code (208 atoms): 249 s on 60 vCPUs (Intel Xeon).", "r²SCAN+rVV10 single point of a slab in our DFT code, 2 runs (88 to 120 atoms): 111 to 381 s each on 16 vCPUs (AMD EPYC, Intel Xeon)."]}